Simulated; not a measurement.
{"series": "Diffusion of Al in place of Si, with one Si vacancy, along interfaces of NiSi2 (fluorite)", "what_changes": "the liner or cap", "about": "These values are gathered from the members' own records, and the series may have further members that aren't given here. A pair of members is compared in the methods that have both. The methods disagree on it if two put it in opposite orders, each by more than any stated margin, and it's otherwise too close to tell if one is within that margin. Signs are counted likewise. A percentage is null where the mean size is within the margin. Agreement between methods doesn't show that they're right.", "quantities": [{"quantity": "migration barrier in the easiest direction, in eV", "methods_and_checks": ["r²SCAN forms and saddles in the DFT code, from a learned potential's search, with the other methods as single points on those structures, scaled to their own lattices. They're at 0 K, with one defect in a small periodic cell. Each migration barrier counts from the lowest state in its own cell, so an interface that binds the mover can have a higher one than the crystal and still carry more. A migration barrier leaves out the cost of forming the defect. Antisites weren't sought beside a guest, while one of the host's own defects stands for any small group that was found with that atom less or more. Guests weren't tried inside the liner or cap. This sort missed its lab check, of activation energies along wires' interfaces. Differences between liners or caps were off by 0.39 eV, or 128% of their measured size. Real liners and caps are often amorphous, and ours are crystals. "], "members": [{"member": "coincidence interface of Si-terminated NiSi2(111) with O-terminated α-quartz SiO2(0001)", "note": "At the interface a lone Si vacancy's lowest form has antisites in r²SCAN. Those weren't sought systematically beside the guest, so the pair may be only metastable, and its values don't compare with that vacancy's. The clean interface already has Ni on a site of the crystal's Si (4.9 Å from the plane). Sites here are named by their atoms in the clean cell. So a guest or vacancy in such an atom's place is really on the other sublattice, and its binding includes that antisite's removal, while the other element in its place restores the crystal's order.", "r²SCAN": 2.71, "PBEsol": 2.43, "RPBE": 2.51}, {"member": "coincidence interface of Si-terminated NiSi2(111) with Ti-terminated TiN(111)", "r²SCAN": 1.82, "PBEsol": 1.63, "RPBE": 1.52}], "agreement": {"margin": 0.05, "all methods": {"on_each_member's_sign": {"agree": 2, "disagree": 0}, "on_each_pair's_order": {"agree": 1, "disagree": 0}}, "PBEsol against r²SCAN": {"on_each_member's_sign": {"agree": 2, "disagree": 0}, "on_each_pair's_order": {"agree": 1, "disagree": 0}, "mean_difference": -0.235, "mean_absolute_difference_as_percent_of_the_mean_size": 10.4, "mean_absolute_difference_in_changes_between_members_as_percent_of_their_mean_size": 10.1}, "RPBE against r²SCAN": {"on_each_member's_sign": {"agree": 2, "disagree": 0}, "on_each_pair's_order": {"agree": 1, "disagree": 0}, "mean_difference": -0.25, "mean_absolute_difference_as_percent_of_the_mean_size": 11.0, "mean_absolute_difference_in_changes_between_members_as_percent_of_their_mean_size": 11.2}}}, {"quantity": "segregation energy of the lowest state, in eV (negative where it's bound)", "methods_and_checks": ["r²SCAN forms and saddles in the DFT code, from a learned potential's search, with the other methods as single points on those structures, scaled to their own lattices. They're at 0 K, with one defect in a small periodic cell. Each migration barrier counts from the lowest state in its own cell, so an interface that binds the mover can have a higher one than the crystal and still carry more. A migration barrier leaves out the cost of forming the defect. Antisites weren't sought beside a guest, while one of the host's own defects stands for any small group that was found with that atom less or more. Guests weren't tried inside the liner or cap. This sort missed its lab check, of activation energies along wires' interfaces. Differences between liners or caps were off by 0.39 eV, or 128% of their measured size. Real liners and caps are often amorphous, and ours are crystals. "], "members": [{"member": "coincidence interface of Si-terminated NiSi2(111) with O-terminated α-quartz SiO2(0001)", "note": "At the interface a lone Si vacancy's lowest form has antisites in r²SCAN. Those weren't sought systematically beside the guest, so the pair may be only metastable, and its values don't compare with that vacancy's. The clean interface already has Ni on a site of the crystal's Si (4.9 Å from the plane). Sites here are named by their atoms in the clean cell. So a guest or vacancy in such an atom's place is really on the other sublattice, and its binding includes that antisite's removal, while the other element in its place restores the crystal's order.", "r²SCAN": 0.57, "PBEsol": 0.23, "RPBE": 0.02}, {"member": "coincidence interface of Si-terminated NiSi2(111) with Ti-terminated TiN(111)", "r²SCAN": 0.28, "PBEsol": 0.15, "RPBE": 0.02}], "agreement": {"margin": 0.05, "all methods": {"on_each_member's_sign": {"agree": 0, "disagree": 0, "too_close_to_tell": 2}, "on_each_pair's_order": {"agree": 0, "disagree": 0, "too_close_to_tell": 1}}, "PBEsol against r²SCAN": {"on_each_member's_sign": {"agree": 2, "disagree": 0}, "on_each_pair's_order": {"agree": 1, "disagree": 0}, "mean_difference": -0.235, "mean_absolute_difference_as_percent_of_the_mean_size": 55.3, "mean_absolute_difference_in_changes_between_members_as_percent_of_their_mean_size": 72.4}, "RPBE against r²SCAN": {"on_each_member's_sign": {"agree": 0, "disagree": 0, "too_close_to_tell": 2}, "on_each_pair's_order": {"agree": 0, "disagree": 0, "too_close_to_tell": 1}, "mean_difference": -0.405, "mean_absolute_difference_as_percent_of_the_mean_size": 95.3, "mean_absolute_difference_in_changes_between_members_as_percent_of_their_mean_size": 100.0}}}, {"quantity": "migration barrier in the easiest direction less the perfect crystal's, in eV", "methods_and_checks": ["r²SCAN forms and saddles in the DFT code, from a learned potential's search, with the other methods as single points on those structures, scaled to their own lattices. They're at 0 K, with one defect in a small periodic cell. Each migration barrier counts from the lowest state in its own cell, so an interface that binds the mover can have a higher one than the crystal and still carry more. A migration barrier leaves out the cost of forming the defect. Antisites weren't sought beside a guest, while one of the host's own defects stands for any small group that was found with that atom less or more. Guests weren't tried inside the liner or cap. This sort missed its lab check, of activation energies along wires' interfaces. Differences between liners or caps were off by 0.39 eV, or 128% of their measured size. Real liners and caps are often amorphous, and ours are crystals. "], "members": [{"member": "coincidence interface of Si-terminated NiSi2(111) with O-terminated α-quartz SiO2(0001)", "note": "At the interface a lone Si vacancy's lowest form has antisites in r²SCAN. Those weren't sought systematically beside the guest, so the pair may be only metastable, and its values don't compare with that vacancy's. The clean interface already has Ni on a site of the crystal's Si (4.9 Å from the plane). Sites here are named by their atoms in the clean cell. So a guest or vacancy in such an atom's place is really on the other sublattice, and its binding includes that antisite's removal, while the other element in its place restores the crystal's order.", "r²SCAN": 1.26, "PBEsol": 1.13, "RPBE": 1.26}, {"member": "coincidence interface of Si-terminated NiSi2(111) with Ti-terminated TiN(111)", "r²SCAN": 0.38, "PBEsol": 0.32, "RPBE": 0.27}], "agreement": {"margin": 0.05, "all methods": {"on_each_member's_sign": {"agree": 2, "disagree": 0}, "on_each_pair's_order": {"agree": 1, "disagree": 0}}, "PBEsol against r²SCAN": {"on_each_member's_sign": {"agree": 2, "disagree": 0}, "on_each_pair's_order": {"agree": 1, "disagree": 0}, "mean_difference": -0.095, "mean_absolute_difference_as_percent_of_the_mean_size": 11.6, "mean_absolute_difference_in_changes_between_members_as_percent_of_their_mean_size": 8.0}, "RPBE against r²SCAN": {"on_each_member's_sign": {"agree": 2, "disagree": 0}, "on_each_pair's_order": {"agree": 1, "disagree": 0}, "mean_difference": -0.055, "mean_absolute_difference_as_percent_of_the_mean_size": 6.7, "mean_absolute_difference_in_changes_between_members_as_percent_of_their_mean_size": 12.5}}}, {"quantity": "activation energy of that mover's dilute flux in the easiest direction less the perfect crystal's, in eV (with the segregation energy counted)", "methods_and_checks": ["r²SCAN forms and saddles in the DFT code, from a learned potential's search, with the other methods as single points on those structures, scaled to their own lattices. They're at 0 K, with one defect in a small periodic cell. Each migration barrier counts from the lowest state in its own cell, so an interface that binds the mover can have a higher one than the crystal and still carry more. A migration barrier leaves out the cost of forming the defect. Antisites weren't sought beside a guest, while one of the host's own defects stands for any small group that was found with that atom less or more. Guests weren't tried inside the liner or cap. This sort missed its lab check, of activation energies along wires' interfaces. Differences between liners or caps were off by 0.39 eV, or 128% of their measured size. Real liners and caps are often amorphous, and ours are crystals. "], "members": [{"member": "coincidence interface of Si-terminated NiSi2(111) with O-terminated α-quartz SiO2(0001)", "note": "At the interface a lone Si vacancy's lowest form has antisites in r²SCAN. Those weren't sought systematically beside the guest, so the pair may be only metastable, and its values don't compare with that vacancy's. The clean interface already has Ni on a site of the crystal's Si (4.9 Å from the plane). Sites here are named by their atoms in the clean cell. So a guest or vacancy in such an atom's place is really on the other sublattice, and its binding includes that antisite's removal, while the other element in its place restores the crystal's order.", "r²SCAN": 1.83, "PBEsol": 1.36, "RPBE": 1.27}, {"member": "coincidence interface of Si-terminated NiSi2(111) with Ti-terminated TiN(111)", "r²SCAN": 0.65, "PBEsol": 0.47, "RPBE": 0.29}], "agreement": {"margin": 0.05, "all methods": {"on_each_member's_sign": {"agree": 2, "disagree": 0}, "on_each_pair's_order": {"agree": 1, "disagree": 0}}, "PBEsol against r²SCAN": {"on_each_member's_sign": {"agree": 2, "disagree": 0}, "on_each_pair's_order": {"agree": 1, "disagree": 0}, "mean_difference": -0.325, "mean_absolute_difference_as_percent_of_the_mean_size": 26.2, "mean_absolute_difference_in_changes_between_members_as_percent_of_their_mean_size": 24.6}, "RPBE against r²SCAN": {"on_each_member's_sign": {"agree": 2, "disagree": 0}, "on_each_pair's_order": {"agree": 1, "disagree": 0}, "mean_difference": -0.46, "mean_absolute_difference_as_percent_of_the_mean_size": 37.1, "mean_absolute_difference_in_changes_between_members_as_percent_of_their_mean_size": 16.9}}}]}